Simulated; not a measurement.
{"series": "Adsorption of the hydrides of Si, P, S and Cl on hydroxylated monoclinic HfO₂(-111), with 2.3 terminal OH, 2.3 bridging OH and 2.3 H₂O per nm², beyond DFT", "what_changes": "the element", "about": "These values are gathered from the members' own records, and the series may have further members that aren't given here. A pair of members is compared in the methods that have both. The methods disagree on it if two put it in opposite orders, each by more than any stated margin, and it's otherwise too close to tell if one is within that margin. Signs are counted likewise. A percentage is null where the mean size is within the margin. Agreement between methods doesn't show that they're right.", "quantities": [{"quantity": "adsorption energy, in eV", "methods_and_checks": ["Plane-wave PAW DFT, with one adsorbate in a periodic slab's cell. A learned potential proposed the poses, r²SCAN+rVV10 relaxed the best, and the other functionals took its lowest structure, which they relaxed again on metals and left as it was elsewhere, so another form may be lower in them. Each value is for the lowest structure found in which the adsorbate stays whole, counted from the clean slab and the free adsorbate, and is negative for binding. A member that reacted in every start, or in effect in its lowest structure, is missing. Reactions weren't searched for and no barrier was calculated, so a member with no remark on a lower product may be only metastable too. Members can also differ in their cell, as each one's coverage shows, and unlike surfaces in their slab's thickness and in how fully they're ended. The methods beyond DFT are single points on r²SCAN+rVV10's structures. The RPA takes the whole slab and PBEsol's orbitals, and rSE adds renormalised single excitations. A CCSD(T)-corrected value is RPA+rSE's on the slab, or failing that r²SCAN+rVV10's, plus CCSD(T)'s difference from it on a capped cluster."], "members": [{"member": "SiH4", "note": "0.8 per nm²; H partly bonded to the surface's Hf at 2.42 Å; in r²SCAN+rVV10 its class is unchecked against measurements; in RPA+rSE its class is unchecked against measurements", "RPA+rSE": -0.39, "RPA": -0.24, "r²SCAN+rVV10": -0.38, "rev-vdW-DF2": -0.29, "RPBE-D3": -0.31, "HSE06-D3": -0.45, "ωB97M-V": -0.41}, {"member": "H2S", "note": "0.8 per nm²; S bonded to the surface's Hf at 2.88 Å, hydrogen-bonded; the search also met a lower product of a reaction, at -0.81 eV in r²SCAN+rVV10; in r²SCAN+rVV10 its class is unchecked against measurements; in RPA+rSE its class is unchecked against measurements", "RPA+rSE": -0.67, "RPA": -0.53, "r²SCAN+rVV10": -0.69, "rev-vdW-DF2": -0.59, "RPBE-D3": -0.52, "HSE06-D3": -0.72, "ωB97M-V": -0.65}, {"member": "HCl", "note": "0.8 per nm²; hydrogen-bonded; the search also met a lower product of a reaction, at -1.73 eV in r²SCAN+rVV10; in r²SCAN+rVV10 its class is unchecked against measurements; in RPA+rSE its class is unchecked against measurements", "RPA+rSE": -0.32, "RPA": -0.19, "r²SCAN+rVV10": -0.46, "rev-vdW-DF2": -0.4, "RPBE-D3": -0.38, "HSE06-D3": -0.45, "ωB97M-V": -0.33}], "agreement": {"margin": 0.05, "all methods": {"on_each_member's_sign": {"agree": 3, "disagree": 0}, "on_each_pair's_order": {"agree": 2, "disagree": 1}}, "RPA against RPA+rSE": {"on_each_member's_sign": {"agree": 3, "disagree": 0}, "on_each_pair's_order": {"agree": 2, "disagree": 0, "too_close_to_tell": 1}, "mean_difference": 0.14, "mean_absolute_difference_as_percent_of_the_mean_size": 30.4, "mean_absolute_difference_in_changes_between_members_as_percent_of_their_mean_size": 5.7}, "r²SCAN+rVV10 against RPA+rSE": {"on_each_member's_sign": {"agree": 3, "disagree": 0}, "on_each_pair's_order": {"agree": 2, "disagree": 1}, "mean_difference": -0.05, "mean_absolute_difference_as_percent_of_the_mean_size": 12.3, "mean_absolute_difference_in_changes_between_members_as_percent_of_their_mean_size": 42.9}, "rev-vdW-DF2 against RPA+rSE": {"on_each_member's_sign": {"agree": 3, "disagree": 0}, "on_each_pair's_order": {"agree": 2, "disagree": 1}, "mean_difference": 0.0333, "mean_absolute_difference_as_percent_of_the_mean_size": 18.8, "mean_absolute_difference_in_changes_between_members_as_percent_of_their_mean_size": 51.4}, "RPBE-D3 against RPA+rSE": {"on_each_member's_sign": {"agree": 3, "disagree": 0}, "on_each_pair's_order": {"agree": 2, "disagree": 1}, "mean_difference": 0.0567, "mean_absolute_difference_as_percent_of_the_mean_size": 21.0, "mean_absolute_difference_in_changes_between_members_as_percent_of_their_mean_size": 60.0}, "HSE06-D3 against RPA+rSE": {"on_each_member's_sign": {"agree": 3, "disagree": 0}, "on_each_pair's_order": {"agree": 2, "disagree": 0, "too_close_to_tell": 1}, "mean_difference": -0.08, "mean_absolute_difference_as_percent_of_the_mean_size": 17.4, "mean_absolute_difference_in_changes_between_members_as_percent_of_their_mean_size": 22.9}, "ωB97M-V against RPA+rSE": {"on_each_member's_sign": {"agree": 3, "disagree": 0}, "on_each_pair's_order": {"agree": 3, "disagree": 0}, "mean_difference": -0.00333, "mean_absolute_difference_as_percent_of_the_mean_size": 3.6, "mean_absolute_difference_in_changes_between_members_as_percent_of_their_mean_size": 11.4}}}]}